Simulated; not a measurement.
{"property": "local vibrational modes of a defect", "host": "4H-SiC", "formula": "SiC", "defect": "Be on a site of Si", "symbol": "Be_Si", "charge": "0", "space_group_of_the_host": "P6_3mc", "series": ["Local modes of an atom on a site of Si in 4H-SiC", "Local modes of Be_Si in 4H-SiC, by charge", "Local modes of Be_Si(0) across hosts"], "method": "Every value is calculated by DFT, and not measured, in the plane-wave PAW program VASP 6.6.1, and is in the meta-GGA r²SCAN unless it's under another method's name. The cell has 160 sites, on the lattice of r²SCAN in our DFT code, with one mean-value k-point, a cutoff of 500 eV and the PAW files Be, C_GW_new and Si. Each run began with a rough one in PBEsol. The form and spin that it starts from were the lowest at this charge in HSE06, in a search of many sites, shapes and spins in our DFT code, on an earlier build, in which this charge is stable for some Fermi levels. That leaves out states whose carrier spreads into the host's bands. Such a search misses a lower form in about 4% of cases. r²SCAN relaxed that start, and moved the light atom (Be#1) by ±0.02 Å along three axes. The other force constants began as the perfect supercell's in r²SCAN, with guessed springs for new bonds. Those that a local mode needs were then calculated, by further moves along it, until at least 95% of it lay along calculated moves. That analysis is by our own code. To compare methods, r²SCAN, the screened hybrid HSE06 and the GGAs PBEsol and RPBE were each set to relax the defect in a cell of 96 sites with one k-point, and to move it there along the highest of those modes, up to three (only the highest of a degenerate set), allowing for a small change in their shape. All keep that one lattice. Each method's own would change its values. There is no dispersion term, spin–orbit coupling, temperature or zero-point expansion of the lattice.", "lab_check": "For modes of heavier atoms, r²SCAN passed a check against 45 measured lines in semiconductors, with none in an oxide. It found no mode for one. Its harmonic values of the rest were 2.0% off on average and 9% at worst, and its changes between defects in one host were 8% off, with the right sign in 269 of the 270 that were over 3%. HSE06 was about 2% off, and PBEsol and RPBE 3 to 4% too low. Over both H and heavier atoms, 45 isotope shifts were 4.6% off. Most of the measured lines were read in abstracts, reviews and tables, and no mode in a gap of the host's bands was among them.", "known_error": "Most defects' modes in such crystals differ by under 3% between this cell and a smaller one. But among those for which the smaller was given up, as here, they differed by up to 15%, and no cell larger than this one was tried. Harder PAW files at 950 eV changed 115 defects' modes by 0.5% on average and 7% at most. Moving every atom changed three defects' by at most 0.2%. A mode near a band's edge can count as local in one cell and not in another, and one can be missed if it's weakly localised, above all in a gap, or if it lies mostly on a displaced neighbour. Under 1,000 cm⁻¹ HSE06's values, which come from its forces, are now and then rough. ", "definitions": "A local mode here lies outside the perfect crystal's phonon bands (over 1% above their top, or in a gap and 2.5% clear of them), and has at least 30% of its kinetic energy on the light atoms and their neighbours. The defect's other atoms may have modes of their own, which are given apart, and only where they were calculated and lie over 2% above the bands. The point group is that of the atoms within about 3 Å of the defect, to 0.05 Å. Modes that it makes degenerate are given as one, at their mean, since the cell's shape and its k-points can split them, and can lower the point group too. Wavenumbers are harmonic unless they're called anharmonic, and are for each element's commonest isotope. Whether a mode shows in infrared absorption or Raman scattering isn't calculated. A light atom's force constants and own wavenumbers are with every other atom held, along its three principal axes, and aren't lines of a spectrum. Its quartiles are those of the wavenumbers among which its kinetic energy along that axis is shared once all atoms move. Inside the host's bands these are rough, since they rest mostly on the perfect crystal's force constants, and are no sharp lines. A small v is a vacancy.", "notes": ["In the search another spin lay within about 0.1 eV, so its spin is undecided.", "A smaller cell, of 96 sites, was tried first and given up. A light atom's bond came out 3.6% off the search's.", "HSE06 has no values, as by our test it relaxed to another structure, or put the unpaired electrons elsewhere.", "PBEsol has no values, as by our test it relaxed to another structure, or put the unpaired electrons elsewhere.", "RPBE has no values, as by our test it relaxed to another structure, or put the unpaired electrons elsewhere."], "structure_in_r²SCAN": {"shape": "One Be lies on a 4-fold site of Si, with 4 C at 1.78 to 2.09 Å.", "point_group": "C1", "atoms_Å": {"Be#1": "0.000 0.000 0.000", "C#2": "-0.056 0.082 1.781", "C#3": "-0.053 -1.712 -0.761", "C#4": "1.517 0.982 -0.764", "C#5": "-1.662 1.004 -0.777"}, "largest_force_left_eV/Å": 0.008}, "electrons_in_r²SCAN": {"net_spin_μB": 2, "moments_in_the_atoms'_spheres_μB": {"Be#1": 0.06, "C#2": 0.05, "C#3": 0.14, "C#4": 0.19, "C#5": 0.28}, "least_gap_within_one_spin_at_the_k_point_eV": 0.35, "energies_of_other_net_spins_above_it_unrelaxed_with_96_sites_and_one_k_point_eV": {"0 μB, with every electron paired (opposed spins weren't tried, and may lie lower)": 0.32, "4 μB": 3.27}}, "top_of_the_host's_phonon_bands_in_r²SCAN": "956 cm⁻¹, from the force constants of a perfect cell of 160 sites. Those lack the long-range field of the longest longitudinal optical waves, which may lie higher, or in a gap. Without that field a gap among the optical bands can also close, and a mode in it then isn't listed.", "local_modes": [{"r²SCAN_wavenumber_cm⁻¹": 720, "degeneracy": 1, "lies": "in the gap between the host's phonon bands, from 627 to 740 cm⁻¹", "motion": "It mainly stretches C#2–Be#1.", "shares_of_its_kinetic_energy": {"C#2": 0.56, "Be#1": 0.22}, "moves_for_a_longest_of_1": {"Be#1": "0.00 0.01 -0.72", "C#2": "0.07 -0.09 0.99", "C#3": "-0.04 -0.07 -0.08", "C#4": "0.03 0.07 0.00", "C#5": "-0.04 0.05 0.00"}, "changes_of_bonds_with_those_moves": {"Be#1–C#2": 1.7, "Be#1–C#3": -0.19, "Be#1–C#4": -0.23, "Be#1–C#5": -0.22}, "direction_of_Be#1's_move": "1° from the c axis", "isotopes_in_r²SCAN": [{"change": "¹³C in place of ¹²C at C#2", "wavenumber_cm⁻¹": 704, "shift_cm⁻¹": -16.0}]}, {"r²SCAN_wavenumber_cm⁻¹": 644, "degeneracy": 1, "lies": "in the gap between the host's phonon bands, from 627 to 740 cm⁻¹", "motion": "It's mostly a motion of other atoms, with under a tenth of its kinetic energy on Be#1.", "shares_of_its_kinetic_energy": {"C#3": 0.31, "C#4": 0.17, "Be#1": 0.08, "C#5": 0.04}, "moves_for_a_longest_of_1": {"Be#1": "-0.05 0.06 0.59", "C#2": "0.02 -0.07 0.06", "C#3": "-0.01 -0.98 -0.18", "C#4": "0.64 0.35 -0.20", "C#5": "-0.32 0.16 -0.13"}, "changes_of_bonds_with_those_moves": {"Be#1–C#2": -0.54, "Be#1–C#3": 1.27, "Be#1–C#4": 0.98, "Be#1–C#5": 0.52}}], "light_atoms_in_r²SCAN": [{"atom": "Be#1", "neighbours_Å": {"C#2": 1.784, "C#3": 1.874, "C#4": 1.962, "C#5": 2.091}, "principal_axes": [{"axis": "-0.02 0.00 1.00", "force_constant_eV/Å²": 11.1, "own_wavenumber_cm⁻¹": 578, "quartiles_cm⁻¹": [460, 560, 720]}, {"axis": "-0.02 1.00 0.00", "force_constant_eV/Å²": 4.39, "own_wavenumber_cm⁻¹": 364, "quartiles_cm⁻¹": [300, 340, 380]}, {"axis": "1.00 0.02 0.02", "force_constant_eV/Å²": 2.98, "own_wavenumber_cm⁻¹": 300, "quartiles_cm⁻¹": [210, 230, 300]}]}], "bonds_by_method_with_96_sites_and_one_k_point_Å": {"Be#1–C#2": {"r²SCAN": 1.781}}, "host_crystal": {"primitive_cell_Å": ["3.0779 0.0000 0.0000", "-1.5390 2.6655 0.0000", "0.0000 0.0000 10.0772"], "supercell_matrices": {"160 sites": [[0, 4, 0], [2, -1, -1], [-5, -2, 0]], "96 sites": [[4, 2, 0], [-2, 2, 0], [1, 2, 1]]}}, "run_times": ["r²SCAN relaxation, force constants and local modes, in VASP, in the small cell (96 atoms): 2,372 s on 16 vCPUs (AMD EPYC).", "r²SCAN relaxation, force constants and local modes, in VASP, in the main cell (160 atoms): 7,612 s on 16 vCPUs (Intel Xeon).", "r²SCAN relaxation and displacements, in VASP, in the small cell (96 atoms): 1,295 s on 16 vCPUs (AMD EPYC).", "HSE06 relaxation and displacements, in VASP, in the small cell (96 atoms): 3,929 s on 32 vCPUs (AMD EPYC).", "PBEsol relaxation and displacements, in VASP, in the small cell (96 atoms): 922 s on 16 vCPUs (AMD EPYC).", "RPBE relaxation and displacements, in VASP, in the small cell (96 atoms): 830 s on 16 vCPUs (Intel Xeon).", "r²SCAN single point at another spin, in VASP, in the small cell, 2 runs (96 atoms): 119 to 121 s each on 16 vCPUs (AMD EPYC)."]}